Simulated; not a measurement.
{"property": "energy of slip along a plane", "host": "AlSb", "host_structure": "zinc-blende", "slip": "slip by 1/6[1 1 -2] on (1 1 1), in the glide set", "condition": "10×10²⁰ free holes per cm³", "series": ["The slip by 1/6[1 1 -2] on (1 1 1), in the glide set in zinc-blende AlSb, by free carriers"], "definition": "It's the generalised stacking-fault energy: the excess over the perfect crystal, for each unit of area, as the crystal above a plane slips on that below. Its highest value is the unstable fault energy, and isn't a dislocation's Peierls barrier. On the straight path the atoms and the cell relax only along the normal. No atom relaxes along the vector, and the plane keeps its smallest cell, so a lower route may exist. The carriers have a uniform background of opposite charge in place of dopants, in the neutral crystal's lattice. The smearing weakens their binding, and a deep level can draw only on the carriers of this short cell.", "method": "r²SCAN, with plane waves and PAW, in a leaning periodic cell of 12 atoms with no vacuum, and one slip plane in its 21 Å. The learned potential PET-MAD mapped 99 shifts, up to 0.9 Å to either side of the straight path, in the unstrained neutral crystal. It found no route over 4% lower, and r²SCAN's top fell by under 2% when it was shaken and freed sideways. The plane waves faded out smoothly about a cutoff of 300 eV, with Gaussian smearing of 0.1 eV, and energies are taken to zero width. It was relaxed on 9×9×1 k-points, and its energy is on 19×19×2. The DFT code's search for lower electronic states ran on each final structure, and included magnetic ones. HSE06, PBEsol and LDA repeated the highest points and the end as single points on r²SCAN's structures, at 300, 300 and 300 eV. The structures were scaled by 0.997 for PBEsol and 0.989 for LDA, which brings the pure host to that functional's own volume. HSE06 took the coarser mesh, and its energies add r²SCAN's change from that to the finer one. There is no spin–orbit coupling, and no vibration or temperature. Neighbours are listed out to 3.26 Å, or to 1.22 times the nearest one's distance if that is more.", "known_errors": "The energy of slip hasn't been checked against measurements. Cells half as long again moved six curves' tops by 0.3% on average. A search on a wider grid, with about four times the points, found no lower unbroken path for any of 20 curves drawn at random. The effect of strain or of carriers hasn't been checked against measurements.", "geometry_r2SCAN": {"vector_in_the_printed_cells_ang": [2.184, 1.261, 0.0], "its_length_ang": 2.522, "gap_between_the_atomic_planes_ang": 0.892}, "straight_path": {"highest_energy_mJ_per_m2": {"r2SCAN": 845, "HSE06": 815, "PBEsol": 824, "LDA": 853}, "agreement": "The methods agree on the sign. They span 38, or 5% of their mean size.", "its_share_of_the_vector": 0.5, "steepest_slope_r2SCAN_GPa": 10.86, "curve_r2SCAN": {"share_of_the_vector": [0.1, 0.2, 0.3, 0.4, 0.5, 0.6, 0.7, 0.8, 0.9, 1.0], "energy_mJ_per_m2": [157, 425, 653, 796, 845, 801, 662, 439, 176, 23.9], "restoring_stress_GPa": [10.04, 10.46, 7.54, 3.86, 0.1, -3.69, -7.36, -10.24, -9.86, 0.0], "expansion_along_the_normal_ang": [0.1, 0.18, 0.26, 0.31, 0.33, 0.31, 0.27, 0.2, 0.12, 0.07], "shortest_distance_across_the_plane_ang": ["Sb–Al 2.60", "Sb–Al 2.57", "Sb–Al 2.57", "Sb–Al 2.56", "Sb–Al 2.56", "Sb–Al 2.56", "Sb–Al 2.57", "Sb–Al 2.58", "Sb–Al 2.60", "Sb–Al 2.68"]}, "at_the_highest_point_r2SCAN": {"on_the_coarser_mesh_mJ_per_m2": 837, "nearest_inequivalent_atoms": [{"element": "Sb", "height_ang": -4.21, "neighbours_ang": "3 Al at 2.665, 1 Al at 2.691", "bader_charge_e": -1.79}, {"element": "Al", "height_ang": -3.35, "neighbours_ang": "3 Sb at 2.665, 1 Sb at 2.679", "bader_charge_e": 1.85}, {"element": "Sb", "height_ang": -0.67, "neighbours_ang": "2 Al at 2.563, 1 Al at 2.679", "bader_charge_e": -1.62}, {"element": "Al", "height_ang": 0.67, "neighbours_ang": "2 Sb at 2.563, 1 Sb at 2.626", "bader_charge_e": 1.77}, {"element": "Sb", "height_ang": 3.3, "neighbours_ang": "1 Al at 2.626, 3 Al at 2.677", "bader_charge_e": -1.82}, {"element": "Al", "height_ang": 4.19, "neighbours_ang": "1 Sb at 2.654, 3 Sb at 2.677", "bader_charge_e": 1.85}], "cell_ang": [[4.368, 0.0, 0.0], [2.184, 3.783, 0.0], [1.092, 0.631, 21.728]], "atoms_ang": ["Al 2.184 1.261 0.313", "Sb 2.184 1.261 2.989", "Al 4.368 2.522 3.858", "Sb 4.368 2.522 6.549", "Al 6.553 3.783 7.409", "Sb 6.553 3.783 10.088", "Al 3.276 1.892 11.429", "Sb 3.276 1.892 14.055", "Al 5.461 3.153 14.953", "Sb 5.461 3.153 17.606", "Al 1.092 0.631 18.496", "Sb 1.092 0.631 21.161"]}}, "energy_at_the_straight_path's_end_mJ_per_m2": {"r2SCAN": 23.9, "HSE06": 20.9, "PBEsol": 17.0, "LDA": 18.1}, "perfect_crystal_r2SCAN": {"space_group": "F-43m (216)", "unstrained_cell_to_which_the_indices_refer": {"a_ang": 6.178, "b_ang": 6.178, "c_ang": 6.178, "alpha": 90.0, "beta": 90.0, "gamma": 90.0}, "bulk_modulus_at_fixed_shape_and_sites_GPa": 56, "unstrained_gap_eV": 1.5, "atoms": [{"element": "Al", "neighbours_ang": "4 Sb at 2.675", "bader_charge_e": 1.83}, {"element": "Sb", "neighbours_ang": "4 Al at 2.675", "bader_charge_e": -1.77}]}, "run_times": ["r²SCAN relaxation of the perfect crystal, in the DFT code (2 atoms): 8 s on 8 vCPUs (AMD EPYC).", "a search of paths of slip on the learned potential PET-MAD (8 atoms): 14 s on 16 vCPUs (AMD EPYC).", "r²SCAN single points of the perfect crystal, in the DFT code (12 atoms): 50 s on 8 vCPUs (Intel Xeon).", "r²SCAN relaxations and single points along a slip, in the DFT code, 2 runs (12 atoms): 237 to 1,311 s each on 16 vCPUs (Intel Xeon, Intel Xeon Platinum 8259CL).", "HSE06 single points on r²SCAN's structures, in the DFT code (12 atoms): 144 s on 16 vCPUs (AMD EPYC).", "PBEsol search for the perfect crystal's volume, in the DFT code (2 atoms): 4 s on 8 vCPUs (AMD EPYC).", "PBEsol single points on r²SCAN's structures, in the DFT code (12 atoms): 69 s on 16 vCPUs (Intel Xeon).", "LDA search for the perfect crystal's volume, in the DFT code (2 atoms): 4 s on 8 vCPUs (AMD EPYC).", "LDA single points on r²SCAN's structures, in the DFT code (12 atoms): 42 s on 16 vCPUs (AMD EPYC)."]}